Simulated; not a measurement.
{"series": "The size of As on a site of N in crystals with a gap, at the charge 0", "what_changes": "the host", "about": "These values are gathered from the members' own records, and the series may have further members that aren't given here. A pair of members is compared in the methods that have both. The methods disagree on it if two put it in opposite orders, each by more than any stated margin, and it's otherwise too close to tell if one is within that margin. Signs are counted likewise. A percentage is null where the mean size is within the margin. Agreement between methods doesn't show that they're right.", "quantities": [{"quantity": "the relaxation volume, in Å³", "methods_and_checks": ["Plane-wave PAW DFT, from supercells' stresses, with each method on its own lattice. Against measurements, and as a share of their mean size, HSE06 missed the volumes of 12 dopants in Si, Ge, GaAs and diamond by 20% on average, the pressure shifts of 16 levels in Si, Ge, GaAs and InP by 19%, and the traceless dipoles of 6 defects in Si and diamond by 26%, with every clear sign right. Most of those levels' shifts are largely the band's own. No other host was checked, and so no oxide or nitride."], "members": [{"member": "wurtzite AlN", "HSE06": 17.7, "DD-r²SCAN": 17.6, "r²SCAN": 17.8}, {"member": "wurtzite GaN", "HSE06": 17.3, "DD-r²SCAN": 17.0, "r²SCAN": 17.3}, {"member": "β-Si3N4", "HSE06": 12.5, "DD-r²SCAN": 12.6, "r²SCAN": 12.8}], "agreement": {"margin": 0.7, "all methods": {"on_each_member's_sign": {"agree": 3, "disagree": 0}, "on_each_pair's_order": {"agree": 2, "disagree": 0, "too_close_to_tell": 1}}, "DD-r²SCAN against HSE06": {"on_each_member's_sign": {"agree": 3, "disagree": 0}, "on_each_pair's_order": {"agree": 2, "disagree": 0, "too_close_to_tell": 1}, "mean_difference": -0.1, "mean_absolute_difference_as_percent_of_the_mean_size": 1.1, "mean_absolute_difference_in_changes_between_members_as_percent_of_their_mean_size": 7.7}, "r²SCAN against HSE06": {"on_each_member's_sign": {"agree": 3, "disagree": 0}, "on_each_pair's_order": {"agree": 2, "disagree": 0, "too_close_to_tell": 1}, "mean_difference": 0.133, "mean_absolute_difference_as_percent_of_the_mean_size": 0.8, "mean_absolute_difference_in_changes_between_members_as_percent_of_their_mean_size": 5.8}}}]}